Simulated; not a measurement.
{"series": "Adsorption of the compounds MCp2 on Si(111), with one Cl on each top Si atom", "what_changes": "the central atom M", "about": "These values are gathered from the members' own records, and the series may have further members that aren't given here. A pair of members is compared in the methods that have both. The methods disagree on it if two put it in opposite orders, each by more than any stated margin, and it's otherwise too close to tell if one is within that margin. Signs are counted likewise. A percentage is null where the mean size is within the margin. Agreement between methods doesn't show that they're right.", "quantities": [{"quantity": "adsorption energy, in eV", "methods_and_checks": ["Plane-wave PAW DFT, with one adsorbate in a periodic slab's cell. A learned potential proposed the poses, r²SCAN+rVV10 relaxed the best, and the other functionals took its lowest structure, which they relaxed again on metals and left as it was elsewhere, so another form may be lower in them. Each value is for the lowest structure found in which the adsorbate stays whole, counted from the clean slab and the free adsorbate, and is negative for binding. A member that reacted in every start, or in effect in its lowest structure, is missing. Reactions weren't searched for and no barrier was calculated, so a member with no remark on a lower product may be only metastable too. Members can also differ in their cell, as each one's coverage shows, and unlike surfaces in their slab's thickness and in how fully they're ended."], "members": [{"member": "MgCp2", "note": "0.9 per nm²; no bond to the surface; its class is unchecked against measurements", "r²SCAN+rVV10": -0.41, "rev-vdW-DF2": -0.37, "RPBE-D3": -0.39, "HSE06-D3": -0.46, "ωB97M-V": -0.47}, {"member": "CoCp2", "note": "0.9 per nm²; no bond to the surface; its class is unchecked against measurements; its own record has a doubt", "r²SCAN+rVV10": -0.82, "rev-vdW-DF2": -0.89, "RPBE-D3": -0.85, "HSE06-D3": -0.54}, {"member": "RuCp2", "note": "0.9 per nm²; no bond to the surface; its class is unchecked against measurements; its own record has a doubt", "r²SCAN+rVV10": -0.45, "rev-vdW-DF2": -0.41, "RPBE-D3": -0.43, "HSE06-D3": -0.5}], "agreement": {"margin": 0.05, "all methods": {"on_each_member's_sign": {"agree": 3, "disagree": 0}, "on_each_pair's_order": {"agree": 1, "disagree": 0, "too_close_to_tell": 2}}, "rev-vdW-DF2 against r²SCAN+rVV10": {"on_each_member's_sign": {"agree": 3, "disagree": 0}, "on_each_pair's_order": {"agree": 2, "disagree": 0, "too_close_to_tell": 1}, "mean_difference": 0.00333, "mean_absolute_difference_as_percent_of_the_mean_size": 8.9, "mean_absolute_difference_in_changes_between_members_as_percent_of_their_mean_size": 26.8}, "RPBE-D3 against r²SCAN+rVV10": {"on_each_member's_sign": {"agree": 3, "disagree": 0}, "on_each_pair's_order": {"agree": 2, "disagree": 0, "too_close_to_tell": 1}, "mean_difference": 0.00333, "mean_absolute_difference_as_percent_of_the_mean_size": 4.2, "mean_absolute_difference_in_changes_between_members_as_percent_of_their_mean_size": 12.2}, "HSE06-D3 against r²SCAN+rVV10": {"on_each_member's_sign": {"agree": 3, "disagree": 0}, "on_each_pair's_order": {"agree": 1, "disagree": 0, "too_close_to_tell": 2}, "mean_difference": 0.06, "mean_absolute_difference_as_percent_of_the_mean_size": 22.6, "mean_absolute_difference_in_changes_between_members_as_percent_of_their_mean_size": 80.5}}}]}